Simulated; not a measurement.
{"formula": "Y2TaC2", "space_group": "C2/c", "property": "orbital make-up of the electronic states", "method": {"name": "r²SCAN, with Löwdin's projections of the states", "program": "our DFT code", "known_error": "In our tests on 61 crystals, our DFT code and VASP agreed within 0.05 eV on a centre and 1 point on a share nine times in ten, but another choice of orbitals often changes a share by 10 to 60% of itself, and typically moves a centre by 0.1 eV, or by 0.3 for an early metal's d and 0.7 for a metal's p."}, "notes": ["Our DFT code projects the states on free atoms' orbitals, made orthogonal by Löwdin's method, and our own script averages over energy, so counts and shares are approximate.", "A shell's centre is the mean energy of the middle 80% of its filled states, over all its element's atoms, and its marks are the means around their 10% and 90% points. Its count includes its share of the bonds, so a formally empty shell has one too.", "Energies are from the Fermi level, and states are counted down to −17 eV. A shell may have gaps between its marks, so its centre is a mean and needn't be a level. Weight in a distant band can pull a mark far out, and the centre too.", "Densities of states are of both spins, and are converged to about 5%, except beside narrow peaks and in dips. Those at the Fermi level are averaged over about 0.1 eV, so beside a steep edge they take in its tail.", "The rest of the states lies in shells that aren't named, such as most elements' outer s, or in no orbital, as between the atoms. Most metals' empty p shells aren't projected on, so their neighbours' counts and shares take in part of that weight.", "The d shell of Y is wide enough to take in part of the neighbours' states, so its weight in the filled states and at the Fermi level can be too high.", "These states are calculated without spin–orbit coupling, which would split Ta 5d."], "structure": {"cell": {"a": 5.883, "b": 10.563, "c": 5.83, "beta": 107.11}, "sites": [["Y", "4e", 0, 0.0829, 0.25], ["Y", "4e", 0, 0.7595, 0.25], ["Ta", "4e", 0, 0.4504, 0.25], ["C", "8f", 0.2181, 0.4251, 0.9977]], "relaxed_in": "r²SCAN", "starting_structure": "a guess, made by putting other elements into another crystal's structure, and relaxing or resizing it with learned potentials"}, "values": {"filled_shells": {"Y 4d": {"electrons_per_atom": 2.0, "centre_eV": null, "lower_mark_eV": null, "upper_mark_eV": -0.3}, "Ta 5d": {"electrons_per_atom": 3.6, "centre_eV": null, "lower_mark_eV": null, "upper_mark_eV": -0.6}, "C 2p": {"electrons_per_atom": 3.3, "centre_eV": -2.91, "lower_mark_eV": -4.5, "upper_mark_eV": -1.6}}, "states_at_the_fermi_level_per_eV_per_atom": 0.39, "mean_states_per_eV_per_atom_in_ranges_from_the_fermi_level": {"−1.5 to 0 eV": 0.4, "−0.3 to 0 eV": 0.4, "0 to 0.3 eV": 0.44, "0 to 1.5 eV": 0.43}, "shares_at_the_fermi_level_percent": {"Y 4d": 58, "Ta 5d": 23, "C 2p": 8, "the rest": 10}, "states_at_the_fermi_level_per_eV_per_atom_of_its_element": {"Y 4d": 0.57, "Ta 5d": 0.46, "C 2p": 0.08}}, "ground_state": {"method": "r²SCAN", "program": "our DFT code", "energy_above_hull_meV_per_atom": 0, "magnetic_order": "none"}, "notes_on_the_results": {"notes": ["Part of Y 4d lies far down, among the s bands, which pull its lower mark down to −8.1 eV, and can pull its centre too, which comes out at −2.36 eV, so neither is given as a value.", "Part of Ta 5d lies far down, among the s bands, which pull its lower mark down to −8.2 eV, and can pull its centre too, which comes out at −3.09 eV, so neither is given as a value.", "Within 1.5 eV of the Fermi level the density of states, per eV and atom and averaged over about 0.1 eV, is highest (0.68) at −0.65 eV. Within 1.5 eV of the Fermi level it is lowest (0.13) at −1.30 eV.", "The remaining notes are on the crystal's structure and ground state.", "The crystal's relaxation began in space group P-1 with 10 atoms in the primitive cell, and ended within 0.03 Å of the higher symmetry of space group C2/c."]}, "run_times": {"this_property": ["Our DFT code, r²SCAN single point with density of states (10 atoms, 7×7×7 k-mesh, 2,028-point k-mesh for the density of states): 54 s on 16 vCPUs (AMD EPYC)."]}}